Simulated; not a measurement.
{"material": "I4/mmm Ba₃In₂O₆(001) on Fm-3m LaP(100)", "family": "junctions of semiconductors and insulators", "design": {"substrate": "LaP", "film": "Ba3In2O6", "fit": 1}, "method": "One abrupt interface between two stoichiometric slabs in vacuum, at 0 K, with the film strained to the substrate. Indices are on the axes of each space group's standard setting. Each crystal was relaxed beforehand in r²SCAN+rVV10 in VASP. The learned potential PET-MAD ranked its faces and endings, and with D3 chose the arrangement, and but for magnetic metals and some other magnets set the film's thinning and inner displacements and each slab's far face, which DFT holds as they are. r²SCAN+rVV10 in our DFT code (PAW, 480 eV, dipole correction) relaxed up to 6 Å on each side of the interface, and the same atoms of each slab alone, for up to three pairs of endings. The values are those of the pair with the highest work of separation less the cost of its two cuts, which is the potential's less what the bare slabs gain in DFT. Band edges are those of the unstrained bulk crystals in HSE06, plus any spin–orbit shift from r²SCAN in VASP, lined up by the atoms' potentials in each slab's middle, and followed to the interface along any field there.", "check_against_measurements": {"summary": "The valence offsets were compared with published measurements on 103 pairs, whatever face was measured, and the conduction offsets on 40, many of them derived from measured gaps. They were 0.91 and 0.93 eV off (root mean square). Half of the valence offsets were within 0.38 eV, but 19 missed by over 1 eV, and the worst by 3.9 eV. Sorted afterwards, those with a face that is said to be made neutral by a partly filled plane, or with a warning of a field, did no better than predicting no change, and those with a gap of over 6 eV were about 1.2 eV off. The work and the dipole are unchecked. About a fifth of the library was added after this comparison: most of its magnets, ordered alloys and semimetals, every crystal of over 24 atoms, and those with Pr, Nd or a noble gas.", "properties": {"valence offset": {"bar": "missed, with a mean error in a change of 0.92 eV, against a bar of 0.35 and 1.76 for predicting no change", "least_change_taken_as_resolved": "0.95 eV"}, "conduction offset": {"bar": "missed, with a mean error in a change of 0.70 eV, against a bar of 0.35 and 1.42 for predicting no change", "least_change_taken_as_resolved": "0.95 eV"}}}, "known_limit": "Our DFT code often warns that a k-mesh, which is shifted off Γ, lacks the crystal's symmetry. For 107 bulk crystals with that warning, the HSE06 gaps were within 0.1 eV of VASP's. Its effect on the slabs is untested.", "warnings": ["Nothing tests how far the two crystals would react in time, or whether this interface could be grown. Other faces, endings or oxygen contents can give very different values."], "caution": "Some of these results are doubtful; see the notes after them.", "substrate": {"formula": "LaP", "space_group": "Fm-3m", "lattice_lengths_A": [6.05, 6.05, 6.05], "face": "(100)", "cells_in_the_ending": 1, "outer_planes_before_relaxing": "LaP, LaP at 3.0 Å", "on_the_relaxed_bare_face": "each element's outermost atom lies at a depth of 0.0 Å for P and 0.0 Å for La", "hse06_gap_eV": 0.07, "r2scan_rvv10_gap_without_spin_orbit_coupling_eV": 0.05, "spin_orbit_coupling_included": true, "bare_ionisation_energy_eV": 3.96, "bare_electron_affinity_eV": 3.89}, "film": {"formula": "Ba3In2O6", "space_group": "I4/mmm", "lattice_lengths_A": [4.193, 4.193, 21.545], "face": "(001)", "cells_in_the_ending": 1, "outer_planes_before_relaxing": "O, Ba at 0.3 Å, In at 2.1 Å, O₂ at 2.5 Å", "on_the_relaxed_bare_face": "each element's outermost atom lies at a depth of 0.0 Å for O, 0.3 Å for Ba and 2.0 Å for In", "note": "The lattice lengths are the unstrained crystal's, and the bare levels the strained film's.", "hse06_gap_eV": 2.12, "r2scan_rvv10_gap_without_spin_orbit_coupling_eV": 1.33, "spin_orbit_coupling_included": true, "bare_ionisation_energy_eV": 5.12, "bare_electron_affinity_eV": 3.0}, "fit": "1 cell of Ba₃In₂O₆(001) on 1 of LaP(100), with [100] along [011], in 18.3 Å² and 49 atoms; the film is strained by +2.0% and +2.0% in the plane and −1.4% along its normal", "values": {"valence_offset_eV": -2.05, "conduction_offset_eV": -0.01, "work_of_separation_J_per_m2": 1.68, "shortest_distance_across_A": 2.37, "interface_dipole_eV": -0.89, "alignment": "between types I and II, as the two conduction edges are nearly level"}, "standard_errors": {"valence_offset_eV": 0.2, "conduction_offset_eV": 0.2, "interface_dipole_eV": 0.2}, "definitions": {"valence_offset_eV": "The film's valence edge less the substrate's.", "conduction_offset_eV": "The film's conduction edge less the substrate's.", "work_of_separation_J_per_m2": "The energy to part the interface into two relaxed slabs, with the film still strained.", "shortest_distance_across_A": "The shortest distance between an atom of the substrate and one of the film.", "interface_dipole_eV": "How far joining raises the film's levels against the substrate's, from where a common vacuum level puts them.", "standard_errors": "Rough allowances for tied endings, a field in a slab, charge in r²SCAN's bands or a semimetal's gap on the k-mesh. They aren't statistical, and leave out the method's own error."}, "search": ["the learned potential PET-MAD, with D3's dispersion, relaxed 32 placings, and has a work of separation of 1.79 J/m² for this one", "LaP ends, before relaxing and in one cell of its face, in LaP, LaP at 3.0 Å", "Ba₃In₂O₆ ends, before relaxing and in one cell of its face, in O, Ba at 0.3 Å, In at 2.1 Å, O₂ at 2.5 Å"], "other_endings": [], "bonding": "shortest distance across 2.37 Å (O–La, the film's atom first); contacts within 1.17 times their covalent radii and 0.7 Å of both atoms' shortest: O–La 5.5 per nm² at 2.37 Å, Ba–P 5.5 per nm² at 3.10 Å", "structure": {"cell_A": [[4.278, 0.0, 0.0], [0.0, 4.278, 0.0], [0.0, 0.0, 67.2]], "symbols": "La P La P La P La P La P La P La P La P O Ba In O O Ba O O In Ba O O Ba In O O Ba O O In Ba O O Ba In O O Ba O O In Ba O", "substrate_atoms": 16, "positions_from_the_learned_potential_A": [[2.14, 2.15, 7.02], [4.28, 0.01, 6.97], [0.0, 0.01, 9.97], [2.13, 2.14, 9.93], [2.14, 2.14, 12.95], [0.0, 0.0, 12.95], [0.0, 0.0, 15.97], [2.14, 2.14, 15.97], [2.14, 2.14, 19.0], [0.0, 0.0, 19.0], [0.0, 0.0, 22.02], [2.14, 2.14, 22.02], [2.14, 2.14, 25.02], [4.27, 4.27, 25.01], [0.0, 4.27, 28.16], [2.13, 2.13, 27.93], [4.27, 0.01, 60.23], [2.14, 2.14, 59.89], [4.28, 0.0, 58.18], [2.13, 4.28, 57.8], [4.27, 2.14, 57.8], [2.13, 2.14, 56.01], [2.13, 0.0, 54.22], [4.28, 2.14, 54.22], [4.27, 4.28, 53.85], [2.13, 2.14, 52.13], [4.27, 4.28, 51.78], [2.13, 2.14, 49.61], [4.27, 0.0, 49.26], [2.13, 2.14, 47.54], [4.27, 2.14, 47.17], [2.14, 0.0, 47.17], [4.27, 0.0, 45.39], [4.27, 2.14, 43.6], [2.14, 4.28, 43.6], [2.13, 2.14, 43.23], [4.27, 0.0, 41.51], [2.13, 2.14, 41.16], [4.27, 0.0, 38.99], [2.13, 2.14, 38.64], [4.27, 0.0, 36.92], [2.13, 0.0, 36.55], [4.28, 2.14, 36.55], [2.14, 2.14, 34.84], [2.14, 4.27, 32.94], [4.28, 2.14, 32.93], [4.28, 4.28, 32.63], [2.14, 2.14, 31.05], [4.28, 4.27, 30.52]], "relaxed_positions_A": [[2.14, 2.15, 7.02], [4.28, 0.01, 6.97], [0.0, 0.01, 9.97], [2.13, 2.14, 9.93], [2.14, 2.14, 12.95], [0.0, 0.0, 12.95], [0.0, 0.0, 15.97], [2.14, 2.14, 15.97], [2.14, 2.14, 19.0], [0.0, 0.0, 19.0], [0.0, 0.0, 22.02], [2.14, 2.14, 22.02], [2.14, 2.14, 25.06], [4.28, 4.28, 25.03], [-0.0, 4.28, 28.2], [2.14, 2.14, 28.0], [4.27, 0.01, 60.28], [2.14, 2.13, 59.94], [4.28, 0.0, 58.23], [2.14, 4.28, 57.85], [4.27, 2.14, 57.85], [2.14, 2.14, 56.06], [2.14, 0.0, 54.27], [4.28, 2.14, 54.27], [4.27, 4.28, 53.9], [2.14, 2.14, 52.18], [4.27, 4.28, 51.83], [2.14, 2.14, 49.66], [4.27, -0.0, 49.31], [2.14, 2.14, 47.59], [4.27, 2.14, 47.22], [2.14, -0.0, 47.22], [4.28, -0.0, 45.43], [4.27, 2.14, 43.65], [2.14, 4.28, 43.65], [2.14, 2.14, 43.28], [4.27, -0.0, 41.55], [2.14, 2.14, 41.21], [4.27, -0.0, 39.04], [2.14, 2.14, 38.69], [4.27, -0.0, 36.97], [2.13, -0.0, 36.6], [4.28, 2.14, 36.59], [2.14, 2.14, 34.86], [2.14, 4.28, 33.01], [4.28, 2.14, 33.01], [4.28, 4.28, 32.68], [2.14, 2.14, 31.1], [4.28, 4.28, 30.57]], "largest_force_eV_per_A": 0.026}, "notes_on_the_results": {"warnings": ["The slab of LaP carries a field, by which its levels are put 0.13 eV higher at the interface than in its middle. The values are less sure for that.", "r²SCAN all but closes LaP's gap, so its edges are less sure.", "In r²SCAN's narrower gaps the two crystals' bands overlap, so charge that passes between them may make the offsets too small."]}, "run_times": ["structure search with the learned potential PET-MAD and D3 (49 atoms): 111 s on 16 vCPUs (AMD EPYC).", "r²SCAN+rVV10 potentials and edges of a bulk crystal in our DFT code, 2 runs (2 to 11 atoms): 5 to 12 s each on 16 vCPUs (AMD EPYC).", "HSE06 band edges of a bulk crystal in our DFT code, 2 runs (2 to 11 atoms): 6 to 8 s each on 16 vCPUs (AMD EPYC).", "r²SCAN+rVV10 relaxation of a slab in our DFT code, 3 runs (16 to 49 atoms): 39 to 179 s each on 16 vCPUs (Intel Xeon).", "r²SCAN+rVV10 single point of a slab in our DFT code, 3 runs (16 to 49 atoms): 21 to 106 s each on 16 vCPUs (Intel Xeon)."]}